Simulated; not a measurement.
{"formula": "Ti2Ni2SnSb", "space_group": "I-42d", "property": "orbital make-up of the electronic states", "method": {"name": "r²SCAN, with Löwdin's projections of the states", "program": "our DFT code", "known_error": "In our tests on 61 crystals, our DFT code and VASP agreed within 0.05 eV on a centre and 1 point on a share nine times in ten, but another choice of orbitals often changes a share by 10 to 60% of itself, and typically moves a centre by 0.1 eV, or by 0.3 for an early metal's d and 0.7 for a metal's p."}, "notes": ["Our DFT code projects the states on free atoms' orbitals, made orthogonal by Löwdin's method, and our own script averages over energy, so counts and shares are approximate.", "A shell's centre is the mean energy of the middle 80% of its filled states, over all its element's atoms, and its marks are the means around their 10% and 90% points. Its count includes its share of the bonds, so a formally empty shell has one too.", "Energies are from the Fermi level, and states are counted down to −12 eV, or −17 for Ti 3d, Sn 5s, Sn 5p, Sb 5s and Sb 5p. A shell may have gaps between its marks, so its centre is a mean and needn't be a level. Weight in a distant band can pull a mark far out, and the centre too.", "Densities of states are of both spins, and are converged to about 5%, except beside narrow peaks and in dips. Those at the Fermi level are averaged over about 0.1 eV, so beside a steep edge they take in its tail.", "The rest of the states lies in shells that aren't named, such as most elements' outer s, or in no orbital, as between the atoms. Most metals' empty p shells aren't projected on, so their neighbours' counts and shares take in part of that weight.", "These states are calculated without spin–orbit coupling, which would split Sb 5p and Sn 5p."], "structure": {"cell": {"a": 5.903, "c": 11.816}, "sites": [["Ti", "8c", 0, 0, 0.2479], ["Ni", "8d", 0.2546, 0.25, 0.125], ["Sn", "4a", 0, 0, 0], ["Sb", "4b", 0, 0, 0.5]], "relaxed_in": "r²SCAN", "starting_structure": "a guess, made by putting other elements into another crystal's structure, and relaxing or resizing it with learned potentials"}, "values": {"filled_shells": {"Ti 3d": {"electrons_per_atom": 2.9, "centre_eV": -2.63, "lower_mark_eV": -5.5, "upper_mark_eV": -0.8}, "Ni 3d": {"electrons_per_atom": 8.9, "centre_eV": -3.16, "lower_mark_eV": -4.3, "upper_mark_eV": -2.1}, "Sn 5s": {"electrons_per_atom": 1.4, "centre_eV": -8.8, "lower_mark_eV": -9.6, "upper_mark_eV": -5.3}, "Sn 5p": {"electrons_per_atom": 3.3, "centre_eV": -3.64, "lower_mark_eV": -6.0, "upper_mark_eV": -1.7}, "Sb 5s": {"electrons_per_atom": 1.6, "centre_eV": -11.17, "lower_mark_eV": -11.9, "upper_mark_eV": -7.5}, "Sb 5p": {"electrons_per_atom": 3.8, "centre_eV": -4.61, "lower_mark_eV": -6.3, "upper_mark_eV": -2.0}}, "states_at_the_fermi_level_per_eV_per_atom": 0.59, "mean_states_per_eV_per_atom_in_ranges_from_the_fermi_level": {"−1.5 to 0 eV": 0.18, "−0.3 to 0 eV": 0.42, "0 to 0.3 eV": 0.98, "0 to 1.5 eV": 1.45}, "shares_at_the_fermi_level_percent": {"Ti 3d": 63, "Ni 3d": 24, "Sn 5p": 4, "Sb 5p": 4, "the rest": 4}, "states_at_the_fermi_level_per_eV_per_atom_of_its_element": {"Ti 3d": 1.11, "Ni 3d": 0.43, "Sn 5s": 0.006, "Sn 5p": 0.16, "Sb 5s": 0.008, "Sb 5p": 0.14}}, "ground_state": {"method": "r²SCAN", "program": "our DFT code", "energy_above_hull_meV_per_atom": 10, "magnetic_order": "none"}, "notes_on_the_results": {"notes": ["Within 1.5 eV of the Fermi level the density of states, per eV and atom and averaged over about 0.1 eV, is highest (2.74) at +0.50 eV. It stays above half of that from +0.28 to +0.68 eV. Unaveraged, it is under 0.002, as in a gap or a very light band, from about −1.13 to −0.58 eV."]}, "run_times": {"this_property": ["Our DFT code, r²SCAN single point with density of states (12 atoms, 7×7×7 k-mesh, 13×13×13 k-mesh for the density of states): 52 s on 16 vCPUs (AMD EPYC)."]}}